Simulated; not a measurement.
{"title": "Diffusion of Pd through NbO-type WN, as an interstitial", "series": ["Guests in NbO-type WN, between the sites", "Pd in conducting nitrides, between the sites"], "method": "Plane-wave PAW DFT in our DFT code, in a neutral periodic cell of the ideal crystal, of fixed size, at 0 K, with no zero-point energy or spin–orbit coupling. The learned potentials PET-MAD-S 1.6 and PET-OMat-S 1.0 proposed starting structures, and give none of the values. r²SCAN relaxed them with quicker settings: a 2×2×2 k-mesh, a smearing of 0.2 eV, coarser grids, larger cores for a host's late metals, and plane waves that fade out around 390 eV. r²SCAN's energies are single points at those structures, on a 6×6×6 mesh (interpolated from a coarser one) with that cutoff at 510 eV and a search for lower electronic and magnetic states, and are extrapolated from a smearing of 0.1 eV to none. PBEsol, RPBE and optB86b-vdW gave single points on the coarse mesh, with spin only where r²SCAN has moments and with those structures stretched to each one's own lattice, and take r²SCAN's correction for the mesh.", "search": "As the barrier was high, each potential led a search of its own. In the one that is kept, the potential found 32 forms and tried 83 paths between them. Over both, r²SCAN made 45 relaxations, screened the saddles that could matter by single points, and made 12 climbing-image elastic bands, from bent starts. No saddle's vibrations were calculated. The search lets the guest push out a host atom that stays near, but adds no other defect to the ideal crystal. This is diffusion through the perfect lattice, while in a real film grain boundaries are often much faster.", "definitions": "The migration barrier is the highest saddle of the lowest path found on which the guest can travel without end, over the defect's lowest form. The highest saddle over the guest's own element is the solution energy plus the barrier. The guest comes from face-centred cubic Pd. A relaxation volume is by how much the defect would swell a free crystal, and directions are on the conventional cell's three axes.", "known_errors": "Interstitials' barriers in compounds haven't been checked against measurements. In tests, a final mesh 1.6 times as dense moved 9 barriers by 0.01 eV on average (0.4% of their size, and 0.03 eV at most), and 21 vacancies' formation energies by 0.03 eV on average (1.4% of their size, and 0.13 eV at most). Cells of twice the size moved 14 barriers by 0.09 eV on average (3.0% of their size, and 0.39 eV at most), and 12 vacancies' formation energies by 0.07 eV on average (2.3% of their size, and 0.29 eV at most). VASP in our DFT code's place moved 7 barriers by 0.01 eV on average (0.3% of their size, and 0.02 eV at most), and 4 vacancies' formation energies by 0.01 eV on average (0.3% of their size, and 0.02 eV at most). The search can miss a lower path or form. Of 53 routes that a test searched again, twice as hard and with other potentials, 4 ended with a saddle or a resting form over 0.1 eV lower, and 2 with one that much higher, by up to 23% of the barrier. ", "host": {"name": "NbO-type WN", "structure": "NbO type, which is rock salt with ordered vacancies on a quarter of both sites", "space_group": "Pm-3m (221)", "r²SCAN lattice constants, Å": [4.101, 4.101, 4.101], "r²SCAN bulk modulus, GPa": 371, "supercell": "96 sites, at least 11.6 Å from their images", "formation energy, eV per atom": {"r²SCAN": -0.48, "PBEsol": -0.55, "RPBE": -0.24, "optB86b-vdW": -0.54}, "r²SCAN mean Bader charges, e": {"W": 1.51, "N": -1.51}, "r²SCAN chemical potentials, in eV from the pure elements'": {"W-rich": {"W": 0.0, "N": -0.96}, "N-rich": {"W": -0.96, "N": 0.0}}}, "values": {"migration barrier, eV": {"r²SCAN": 3.84, "PBEsol": 4.28, "RPBE": 3.79, "optB86b-vdW": 3.97}, "solution energy, eV": {"r²SCAN": 3.97, "PBEsol": 3.45, "RPBE": 3.85, "optB86b-vdW": 3.57}, "highest saddle over the guest's own element, eV": {"r²SCAN": 7.81, "PBEsol": 7.73, "RPBE": 7.64, "optB86b-vdW": 7.54}, "directions": "That barrier is for travel in all three dimensions.", "with the guest never resting on a host atom's site": {"lowest such form over the lowest of all, eV": {"r²SCAN": 0.24, "PBEsol": 0.76, "RPBE": 0.56, "optB86b-vdW": 0.57}, "migration barrier from that form, eV": {"r²SCAN": 3.59, "PBEsol": 3.52, "RPBE": 3.24, "optB86b-vdW": 3.39}}, "agreement": "r²SCAN, PBEsol, RPBE and optB86b-vdW put the migration barrier from 3.79 to 4.28 eV, a spread of 13% of r²SCAN's value."}, "rates": {"about": "Each is log₁₀ of a rate in s⁻¹, as ν exp(−E/kT) with that functional's energy. ν is 5.8 THz, the frequency in a sine-shaped well of the limiting hop's r²SCAN height, length and mass. That leaves out the entropy and the number of equivalent hops, which can add two or more decades, and an error of 0.1 eV is 0.75 decades at 400 °C.", "one interstitial's passages over the highest saddle": {"100 °C": {"r²SCAN": -39.1, "PBEsol": -45.0, "RPBE": -38.5, "optB86b-vdW": -40.8}, "400 °C": {"r²SCAN": -16.0, "PBEsol": -19.3, "RPBE": -15.6, "optB86b-vdW": -16.9}, "800 °C": {"r²SCAN": -5.3, "PBEsol": -7.3, "RPBE": -5.0, "optB86b-vdW": -5.9}}}, "the lowest form, in r²SCAN": {"form": "The guest is on a site of W, 0.06 Å from its centre. An atom of W (3.2 Å from the guest) lies off the sites, 2.12 Å from an atom of N.", "guest's nearest atoms' distances, Å": {"N": [2.09, 2.09, 2.14, 2.18]}, "guest's Bader charge, e": 0.33, "guest's Bader volume, Å³": 13.4, "guest's moment, μB": 0.24, "relaxation volume, Å³": 9.6, "atoms around the guest (x y z from it, Å)": "N 0.00 0.05 2.08; N 0.00 -2.09 -0.06; N 0.00 2.14 -0.11; N 0.00 0.14 -2.18; W -1.98 -2.06 -0.04; W 1.98 -2.06 -0.04; W -2.00 0.04 2.05; W 2.00 0.03 2.05; W -2.08 2.14 -0.01; W 2.08 2.14 -0.01; W -2.07 -0.02 -2.16; W 2.07 -0.02 -2.16; W 0.00 2.30 -2.23; N -2.03 -2.01 2.00; N 2.03 -2.01 2.00"}, "the highest saddle, in r²SCAN": {"on a hop in which": "the guest moves 2.21 Å", "guest's nearest atoms' distances, Å": {"W": [2.37, 2.37, 2.38, 2.38], "N": [2.91, 2.91, 2.91, 2.91, 2.93, 2.93, 2.93, 2.93, 2.95]}, "guest's Bader charge, e": -0.63, "guest's Bader volume, Å³": 16.5, "guest's moment, μB": 0.0, "relaxation volume, Å³": 18.3, "atoms around the guest (x y z from it, Å)": "W 2.37 0.00 -0.10; W -0.10 0.00 2.37; W 0.01 0.00 -2.38; W -2.38 0.00 0.02; N 0.00 -2.03 -2.08; N 0.00 2.03 -2.08; N -2.08 -2.03 0.01; N -2.08 2.03 0.01; N 2.10 2.04 0.02; N 2.10 -2.04 0.02; N 0.01 -2.04 2.11; N 0.01 2.04 2.11; N 2.09 0.00 2.09"}, "path": {"about": "Energies here are r²SCAN's with the quicker settings, over form A, which is the lowest with the final ones. These hops can be repeated without end, and each round advances the guest by 4.1 Å along [0 1 0] on average.", "forms": {"A": {"energy, eV": 0.0, "form": "The guest is on a site of W, 0.06 Å from its centre. An atom of W (3.2 Å from the guest) lies off the sites, 2.12 Å from an atom of N."}, "B": {"energy, eV": 0.38, "form": "The guest lies off the sites, 1.11 Å from the nearest. Empty or shared site: N (1.1 Å from the guest). An atom of N (3.1 Å from the guest) lies off the sites, 2.19 Å from an atom of W."}, "C": {"energy, eV": 0.89, "form": "The guest lies off the sites, 1.57 Å from the nearest."}}, "hops": [{"from": "B", "to": "C", "in which": "an atom of N moves 2.89 Å and the guest moves 1.05 Å", "top, eV": 3.19}, {"from": "C", "to": "B", "in which": "an atom of N moves 2.89 Å and the guest moves 1.05 Å", "top, eV": 3.19}, {"from": "B", "to": "B", "in which": "the guest moves 2.21 Å", "top, eV": 4.0}]}, "run_times": ["r²SCAN relaxation of the perfect supercell, in our DFT code (96 atoms): 46 s on 16 vCPUs (AMD EPYC).", "r²SCAN single points at the full cutoff, on the fine mesh with a search for lower electronic states, and on the coarse mesh, in our DFT code, 4 runs (96 to 97 atoms): 579 to 2,136 s each on 16 vCPUs (AMD EPYC, Intel Xeon).", "single points in PBEsol, RPBE, optB86b-vdW, in our DFT code, 2 runs (96 to 97 atoms): 85 to 2,012 s each on 8 vCPUs (AMD EPYC, Intel Xeon).", "relaxations of a reference crystal or molecule in each functional, in our DFT code, 8 runs (1 to 6 atoms): 8 to 22 s each on 8 vCPUs (AMD EPYC, Intel Xeon).", "a search for forms and paths with the learned potential PET-OMat-S 1.0, which only proposes structures, 2 runs (97 atoms): 1,181 to 2,056 s each on 8 vCPUs (AMD EPYC).", "a stretch of the search for the lowest path, which is many r²SCAN relaxations and elastic bands, in our DFT code, 6 runs (97 atoms): 4 to 3,005 s each on 16 vCPUs (AMD EPYC, Intel Xeon).", "a search for forms and paths with the learned potential PET-MAD-S 1.6, which only proposes structures (97 atoms): 3,147 s on 8 vCPUs (AMD EPYC)."]}